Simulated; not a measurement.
{"series": "Local modes of v_P–H_i in zinc-blende InP, by charge", "what_changes": "the charge", "about": "These values are gathered from the members' own records, and the series may have further members that aren't given here. A pair of members is compared in the methods that have both. The methods disagree on it if two put it in opposite orders, each by more than any stated margin, and it's otherwise too close to tell if one is within that margin. Signs are counted likewise. A percentage is null where the mean size is within the margin. Agreement between methods doesn't show that they're right.", "quantities": [{"quantity": "the harmonic wavenumber of the highest local vibrational mode of the defect's light atoms and their neighbours, in cm⁻¹", "methods_and_checks": ["Plane-wave PAW DFT in VASP, by finite displacements, in cells of 64 to 224 sites. Each method relaxes the defect itself, on one fixed lattice. A mode counts as local only outside the host's phonon bands, so a defect with none may still vibrate faster than one whose mode lies in a gap between them. Another method's value is for the mode that is highest in r²SCAN, though it may not be that method's own highest. It's r²SCAN's value times their ratio, which may be from a smaller cell or fewer k-points. A small v is a vacancy. For modes of H, r²SCAN passed a check against 43 measured lines, mostly stretches, in Si, Ge, III–V and II–VI compounds and oxides. Taking the anharmonic fundamental where one is given, it was 3.3% off on average and 12% at worst, and its changes between defects in one host were 15% off, with the right sign in all 61 that were over 3%. Ten of those stretches have only a harmonic value, which was 5% too high on average. With the same anharmonic shifts, HSE06 was about 4% off (mostly too high), PBEsol 6% (mostly too low) and RPBE 3%."], "members": [{"member": "0", "note": "In r²SCAN it lies 173% above the host's phonon bands. The light atom with the largest share is H (99%), which is nearest to In at 2.00 Å and In at 2.01 Å. It's sensitive to the cell's size.", "r²SCAN": 932.0, "PBEsol": 908.0, "RPBE": 963.0}, {"member": "+2", "note": "In r²SCAN it lies 297% above the host's phonon bands. The light atom with the largest share is H (99%), which is nearest to In at 1.82 Å.", "r²SCAN": 1356.0, "HSE06": 1382.0, "PBEsol": 1325.0, "RPBE": 1259.0}], "agreement": {"margin": 10.0, "all methods": {"on_each_member's_sign": {"agree": 2, "disagree": 0}, "on_each_pair's_order": {"agree": 1, "disagree": 0}}, "PBEsol against r²SCAN": {"on_each_member's_sign": {"agree": 2, "disagree": 0}, "on_each_pair's_order": {"agree": 1, "disagree": 0}, "mean_difference": -27.5, "mean_absolute_difference_as_percent_of_the_mean_size": 2.4, "mean_absolute_difference_in_changes_between_members_as_percent_of_their_mean_size": 1.7}, "RPBE against r²SCAN": {"on_each_member's_sign": {"agree": 2, "disagree": 0}, "on_each_pair's_order": {"agree": 1, "disagree": 0}, "mean_difference": -33.0, "mean_absolute_difference_as_percent_of_the_mean_size": 5.6, "mean_absolute_difference_in_changes_between_members_as_percent_of_their_mean_size": 30.2}}}]}